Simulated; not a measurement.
{"formula": "Ra3Tc2O8", "space_group": "R-3m", "property": "Bader charges", "method": {"name": "r²SCAN, with Bader's analysis of the density", "program": "our DFT code", "known_error": "In our tests on over 100 crystals, our DFT code's and VASP's mean charges of an element differed by 0.01 e in the median, and by about 0.3 e at most, in perchlorates, where our DFT code's match a calculation with all the electrons."}, "notes": ["A Bader charge is not an oxidation state: in a salt it's usually smaller, and in an alloy it also counts how the atoms share the space.", "Our own script averages the atoms' charges, and gives any maximum of the density on a bond between two like atoms of a non-metal or metalloid to those atoms.", "The values leave out spin–orbit coupling.", "The remaining notes are on the crystal's structure and ground state.", "Nearly all the compounds of Ra from which the hull is built are copies of like elements' compounds, so a missing competing phase is likelier than usual.", "r²SCAN can choose the wrong magnetic order, or give one to a crystal that really has none."], "caution": "The crystal's structure or ground state is in some doubt; see the notes after the results.", "values": {"mean_charges_e": {"Ra": 1.67, "Tc": 2.1, "O": -1.15}, "mean_basin_volumes_Å3": {"Ra": 26.8, "Tc": 12.7, "O": 15.9}}, "structure": {"cell": {"a": 6.034, "c": 22.141}, "sites": [["Ra", "3a", 0, 0, 0], ["Ra", "6c", 0, 0, 0.2034], ["Tc", "6c", 0, 0, 0.4058], ["O", "6c", 0, 0, 0.324], ["O", "18h", 0.169, 0.831, 0.1015]], "relaxed_in": "r²SCAN", "starting_structure": "a guess, made by putting other elements into another crystal's structure, with its cell estimated from like compounds, by learned potentials and a fit to DFT's volumes"}, "ground_state": {"method": "r²SCAN", "program": "our DFT code", "energy_above_hull_meV_per_atom": 23, "magnetic_order": "antiferromagnetic"}, "notes_on_the_results": {"notes": ["The remaining notes are on the crystal's structure and ground state.", "Without a U, the gap in r²SCAN of a compound with moments on an open d shell can be several times too narrow."]}, "run_times": {"this_property": ["Our DFT code, r²SCAN single point with Bader charges (26 atoms, 100 k-points, spin-polarised): 66 s on 16 vCPUs (Intel Xeon)."]}}